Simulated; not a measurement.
{"series": "Wet etching by F⁻, with no further water molecules: Si–OSiH₃, with OH or OSiH₃ on the centre", "what_changes": "the number of OSiH₃ groups on the centre", "about": "These values are gathered from the members' own records, and the series may have further members that aren't given here. A pair of members is compared in the methods that have both. The methods disagree on it if two put it in opposite orders, each by more than any stated margin, and it's otherwise too close to tell if one is within that margin. Signs are counted likewise. A percentage is null where the mean size is within the margin. Agreement between methods doesn't show that they're right.", "quantities": [{"quantity": "the free-energy barrier at 25 °C, in kJ/mol, as the largest rise from the separate reactants, their complex or an intermediate", "methods_and_checks": ["Each cluster is a free molecule, whose name gives the bond that breaks after a dash, or as atoms 1 and 2 of its SMILES, and one step's rate isn't a film's etch rate. The functionals' values are def2-TZVPD single points by PySCF 2.15.1, in SMD water unless another continuum is named, on B3LYP-D4's structures, which a learned potential proposed, and with B3LYP-D4's vibrations. Any CCSD(T) is Psi4 1.11's DLPNO, with MP2's correction to the basis limit and ωB97M-V's solvation. The separate reactants are the cluster alone, and the etchant with its waters, each at 1 mol/L but for water, which is pure. Every method's barrier is along the path whose top is the lowest found by ωB97M-V, though it may start from a minimum beside that path, and every method's highest free energy is on that same path, which needn't be the lowest by the other methods. These calculations missed their check against measurements. ωB97M-V's barriers are 13 kJ/mol (17%) off on average for molecules in water, and order 49 of 53 clearly different pairs rightly, but its differences are about as far off as the measured ones are large. Against films' etch rates it's 27 kJ/mol (30%) off for Si, Ge and their compounds, and 44 (54%) too low for metals' oxides. It orders only 24 of 35 clear pairs of films rightly, and wrongly makes nitride faster than silica in dilute HF, and Ge slower than Si in H₂O₂.", "The continuum alone hydrates a small ion too weakly, so with few waters the separate reactants lie too high, by tens of kJ/mol where there are none, and the levels above them are too low. The barrier can still be much higher, with so little water to carry a proton or hydrate the group that leaves."], "members": [{"member": "Si(OH)₃–OSiH₃", "note": "Associative.", "ωB97M-V": 43.7, "PBE0-D3(BJ)": 37.9, "r²SCAN-D4": 38.5, "LC-ωPBE-D3(BJ)": 46.7, "CCSD(T)": 42.2, "ωB97M-V in C-PCM": 40.7}, {"member": "Si(OSiH₃)(OH)₂–OSiH₃", "note": "Associative.", "ωB97M-V": 43.1, "PBE0-D3(BJ)": 41.0, "r²SCAN-D4": 40.9, "LC-ωPBE-D3(BJ)": 46.3, "CCSD(T)": 43.7, "ωB97M-V in C-PCM": 39.8}], "agreement": {"margin": 4.0, "all methods": {"on_each_member's_sign": {"agree": 2, "disagree": 0}, "on_each_pair's_order": {"agree": 0, "disagree": 0, "too_close_to_tell": 1}}, "PBE0-D3(BJ) against ωB97M-V": {"on_each_member's_sign": {"agree": 2, "disagree": 0}, "on_each_pair's_order": {"agree": 0, "disagree": 0, "too_close_to_tell": 1}, "mean_difference": -3.95, "mean_absolute_difference_as_percent_of_the_mean_size": 9.1, "mean_absolute_difference_in_changes_between_members_as_percent_of_their_mean_size": null}, "r²SCAN-D4 against ωB97M-V": {"on_each_member's_sign": {"agree": 2, "disagree": 0}, "on_each_pair's_order": {"agree": 0, "disagree": 0, "too_close_to_tell": 1}, "mean_difference": -3.7, "mean_absolute_difference_as_percent_of_the_mean_size": 8.5, "mean_absolute_difference_in_changes_between_members_as_percent_of_their_mean_size": null}, "LC-ωPBE-D3(BJ) against ωB97M-V": {"on_each_member's_sign": {"agree": 2, "disagree": 0}, "on_each_pair's_order": {"agree": 0, "disagree": 0, "too_close_to_tell": 1}, "mean_difference": 3.1, "mean_absolute_difference_as_percent_of_the_mean_size": 7.1, "mean_absolute_difference_in_changes_between_members_as_percent_of_their_mean_size": null}, "CCSD(T) against ωB97M-V": {"on_each_member's_sign": {"agree": 2, "disagree": 0}, "on_each_pair's_order": {"agree": 0, "disagree": 0, "too_close_to_tell": 1}, "mean_difference": -0.45, "mean_absolute_difference_as_percent_of_the_mean_size": 2.4, "mean_absolute_difference_in_changes_between_members_as_percent_of_their_mean_size": null}, "ωB97M-V in C-PCM against ωB97M-V": {"on_each_member's_sign": {"agree": 2, "disagree": 0}, "on_each_pair's_order": {"agree": 0, "disagree": 0, "too_close_to_tell": 1}, "mean_difference": -3.15, "mean_absolute_difference_as_percent_of_the_mean_size": 7.3, "mean_absolute_difference_in_changes_between_members_as_percent_of_their_mean_size": null}}}, {"quantity": "the path's highest free energy above the separate reactants at 25 °C, in kJ/mol", "methods_and_checks": ["Each cluster is a free molecule, whose name gives the bond that breaks after a dash, or as atoms 1 and 2 of its SMILES, and one step's rate isn't a film's etch rate. The functionals' values are def2-TZVPD single points by PySCF 2.15.1, in SMD water unless another continuum is named, on B3LYP-D4's structures, which a learned potential proposed, and with B3LYP-D4's vibrations. Any CCSD(T) is Psi4 1.11's DLPNO, with MP2's correction to the basis limit and ωB97M-V's solvation. The separate reactants are the cluster alone, and the etchant with its waters, each at 1 mol/L but for water, which is pure. Every method's barrier is along the path whose top is the lowest found by ωB97M-V, though it may start from a minimum beside that path, and every method's highest free energy is on that same path, which needn't be the lowest by the other methods. These calculations missed their check against measurements. ωB97M-V's barriers are 13 kJ/mol (17%) off on average for molecules in water, and order 49 of 53 clearly different pairs rightly, but its differences are about as far off as the measured ones are large. Against films' etch rates it's 27 kJ/mol (30%) off for Si, Ge and their compounds, and 44 (54%) too low for metals' oxides. It orders only 24 of 35 clear pairs of films rightly, and wrongly makes nitride faster than silica in dilute HF, and Ge slower than Si in H₂O₂.", "The continuum alone hydrates a small ion too weakly, so with few waters the separate reactants lie too high, by tens of kJ/mol where there are none, and the levels above them are too low. The barrier can still be much higher, with so little water to carry a proton or hydrate the group that leaves."], "members": [{"member": "Si(OH)₃–OSiH₃", "ωB97M-V": -10.6, "PBE0-D3(BJ)": -11.3, "r²SCAN-D4": -22.7, "LC-ωPBE-D3(BJ)": 1.9, "CCSD(T)": -15.2, "ωB97M-V in C-PCM": -8.1}, {"member": "Si(OSiH₃)(OH)₂–OSiH₃", "ωB97M-V": -10.2, "PBE0-D3(BJ)": -6.9, "r²SCAN-D4": -20.2, "LC-ωPBE-D3(BJ)": 3.2, "CCSD(T)": -11.8, "ωB97M-V in C-PCM": -9.5}], "agreement": {"margin": 4.0, "all methods": {"on_each_member's_sign": {"agree": 0, "disagree": 0, "too_close_to_tell": 2}, "on_each_pair's_order": {"agree": 0, "disagree": 0, "too_close_to_tell": 1}}, "PBE0-D3(BJ) against ωB97M-V": {"on_each_member's_sign": {"agree": 2, "disagree": 0}, "on_each_pair's_order": {"agree": 0, "disagree": 0, "too_close_to_tell": 1}, "mean_difference": 1.3, "mean_absolute_difference_as_percent_of_the_mean_size": 19.2, "mean_absolute_difference_in_changes_between_members_as_percent_of_their_mean_size": null}, "r²SCAN-D4 against ωB97M-V": {"on_each_member's_sign": {"agree": 2, "disagree": 0}, "on_each_pair's_order": {"agree": 0, "disagree": 0, "too_close_to_tell": 1}, "mean_difference": -11.1, "mean_absolute_difference_as_percent_of_the_mean_size": 106.3, "mean_absolute_difference_in_changes_between_members_as_percent_of_their_mean_size": null}, "LC-ωPBE-D3(BJ) against ωB97M-V": {"on_each_member's_sign": {"agree": 0, "disagree": 0, "too_close_to_tell": 2}, "on_each_pair's_order": {"agree": 0, "disagree": 0, "too_close_to_tell": 1}, "mean_difference": 12.9, "mean_absolute_difference_as_percent_of_the_mean_size": 124.5, "mean_absolute_difference_in_changes_between_members_as_percent_of_their_mean_size": null}, "CCSD(T) against ωB97M-V": {"on_each_member's_sign": {"agree": 2, "disagree": 0}, "on_each_pair's_order": {"agree": 0, "disagree": 0, "too_close_to_tell": 1}, "mean_difference": -3.1, "mean_absolute_difference_as_percent_of_the_mean_size": 29.8, "mean_absolute_difference_in_changes_between_members_as_percent_of_their_mean_size": null}, "ωB97M-V in C-PCM against ωB97M-V": {"on_each_member's_sign": {"agree": 2, "disagree": 0}, "on_each_pair's_order": {"agree": 0, "disagree": 0, "too_close_to_tell": 1}, "mean_difference": 1.6, "mean_absolute_difference_as_percent_of_the_mean_size": 15.4, "mean_absolute_difference_in_changes_between_members_as_percent_of_their_mean_size": null}}}]}